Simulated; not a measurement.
{"series": "Pairs of a vacancy of O with a defect on a site of Al in rhombohedral LaAlO3, at the charge 0", "what_changes": "the partner", "about": "These values are gathered from the members' own records, and the series may have further members that aren't given here. A pair of members is compared in the methods that have both. The methods disagree on it if two put it in opposite orders, each by more than any stated margin, and it's otherwise too close to tell if one is within that margin. Signs are counted likewise. A percentage is null where the mean size is within the margin. Agreement between methods doesn't show that they're right.", "quantities": [{"quantity": "the relaxation volume, in Å³", "methods_and_checks": ["Plane-wave PAW DFT, from supercells' stresses, with each method on its own lattice. Against measurements, and as a share of their mean size, HSE06 missed the volumes of 12 dopants in Si, Ge, GaAs and diamond by 20% on average, the pressure shifts of 16 levels in Si, Ge, GaAs and InP by 19%, and the traceless dipoles of 6 defects in Si and diamond by 26%, with every clear sign right. Most of those levels' shifts are largely the band's own. No other host was checked, and so no oxide or nitride."], "members": [{"member": "Hf on a site of Al", "HSE06": 12.7, "DD-r²SCAN": 12.6, "r²SCAN": 12.3}, {"member": "Mg on a site of Al", "HSE06": 4.7, "DD-r²SCAN": 4.5, "r²SCAN": 4.5}], "agreement": {"margin": 0.7, "all methods": {"on_each_member's_sign": {"agree": 2, "disagree": 0}, "on_each_pair's_order": {"agree": 1, "disagree": 0}}, "DD-r²SCAN against HSE06": {"on_each_member's_sign": {"agree": 2, "disagree": 0}, "on_each_pair's_order": {"agree": 1, "disagree": 0}, "mean_difference": -0.15, "mean_absolute_difference_as_percent_of_the_mean_size": 1.7, "mean_absolute_difference_in_changes_between_members_as_percent_of_their_mean_size": 1.3}, "r²SCAN against HSE06": {"on_each_member's_sign": {"agree": 2, "disagree": 0}, "on_each_pair's_order": {"agree": 1, "disagree": 0}, "mean_difference": -0.3, "mean_absolute_difference_as_percent_of_the_mean_size": 3.4, "mean_absolute_difference_in_changes_between_members_as_percent_of_their_mean_size": 2.5}}}]}